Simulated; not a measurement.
{"formula": "SiAsTe3", "space_group": "R-3", "property": "Seebeck coefficient against doping and temperature", "of": {"carriers": "holes"}, "method": {"name": "Boltzmann equation at a constant relaxation time, on HSE06's bands with spin–orbit coupling, as our own script fitted them to its levels and r²SCAN's", "program": "The DFT code and BoltzTraP2 26.3.1", "known_error": "In our tests on 16 doped crystals with gaps under 1 eV in r²SCAN, it missed 66 measured coefficients by 20 μV/K in the median, and nine in ten by under 70."}, "notes": ["BoltzTraP2 interpolated the bands from 354 k-points that symmetry leaves distinct, and misses further points near the edges by about 2 meV.", "Each mass is that of one parabolic band with as many holes and the same conductivity or Seebeck coefficient. Those are of the holes alone, and count the undoped crystal's own among them.", "The values without an axis are for grains of all orientations side by side.", "While one sign of carrier conducts, the coefficient depends on how the relaxation time changes with energy, and not on its length. The second set of values has scattering in proportion to the density of states, which in doped crystals missed measurements by more, nearly always falling short, and sometimes had the wrong sign.", "The highest power factor is sought among the dopings of 10¹⁷ to 10²¹ per cm³ that give the coefficient the carriers' own sign, and leave the Fermi level within 0.5 eV of the gap.", "Doping only moves the Fermi level in the static crystal's bands, which is crude at 10²¹ per cm³. Phonon drag and polarons are left out, and whether the crystal can be so doped or so heated isn't calculated.", "The remaining notes are on the crystal's structure and ground state.", "Without spin–orbit coupling, a narrow gap in r²SCAN+rVV10 of a compound of Sb, Te, Hg or Tl can be too wide as well as too narrow.", "With spin–orbit coupling a gap in r²SCAN+rVV10 is usually too narrow, so it needn't be nearer the real one than the gap without."], "caution": "Some of these results are doubtful; see the notes after them.", "values": {"net_doping_per_cm3": [1e+18, 1e+19, 1e+20, 1e+21], "seebeck_coefficient_microvolt_per_K": {"300 K": [552, 354, 158, 32], "600 K": [615, 417, 220, 60], "900 K": [448, 454, 260, 82]}, "seebeck_coefficient_with_scattering_by_density_of_states_microvolt_per_K": {"300 K": [543, 346, 154, 13], "600 K": [598, 403, 204, 28], "900 K": [-2, 417, 233, 42]}, "seebeck_coefficient_by_axis_microvolt_per_K": {"a": {"300 K": [552, 354, 160, 34], "600 K": [619, 421, 224, 64], "900 K": [422, 458, 264, 86]}, "c": {"300 K": [552, 353, 155, 25], "600 K": [608, 410, 212, 49], "900 K": [514, 444, 248, 68]}}, "conductivity_over_relaxation_time_1e18_per_ohm_m_s": {"300 K": [0.05, 0.5, 4.9, 46], "600 K": [0.049, 0.49, 4.9, 45], "900 K": [0.061, 0.48, 4.7, 42]}, "conductivity_over_relaxation_time_by_axis_1e18_per_ohm_m_s": {"a": {"300 K": [0.051, 0.51, 5.0, 50], "600 K": [0.05, 0.5, 5.0, 49], "900 K": [0.065, 0.5, 5.0, 47]}, "c": {"300 K": [0.049, 0.49, 4.8, 37], "600 K": [0.046, 0.46, 4.5, 35], "900 K": [0.051, 0.43, 4.2, 33]}}, "undoped_seebeck_coefficient_microvolt_per_K": {"600 K": -378, "900 K": -166}, "undoped_seebeck_coefficient_with_scattering_by_density_of_states_microvolt_per_K": {"600 K": -696, "900 K": -419}, "undoped_seebeck_coefficient_by_axis_microvolt_per_K": {"a": {"600 K": -458, "900 K": -214}, "c": {"600 K": -17, "900 K": 7}}, "undoped_conductivity_over_relaxation_time_1e18_per_ohm_m_s": {"600 K": 0.0013, "900 K": 0.043}, "undoped_conductivity_over_relaxation_time_by_axis_1e18_per_ohm_m_s": {"a": {"600 K": 0.0016, "900 K": 0.051}, "c": {"600 K": 0.00073, "900 K": 0.028}}, "undoped_carriers_of_each_sign_per_cm3": {"600 K": 7400000000000000.0, "900 K": 3.3e+17}, "fermi_level_below_the_valence_band_top_eV": {"300 K": [-0.11, -0.05, 0.03, 0.28], "600 K": [-0.26, -0.14, -0.01, 0.27], "900 K": [-0.42, -0.25, -0.06, 0.25]}, "conductivity_mass_in_electron_masses": {"300 K": [0.56, 0.56, 0.57, 0.62], "600 K": [0.57, 0.57, 0.58, 0.63], "900 K": [0.59, 0.59, 0.6, 0.67]}, "seebeck_mass_in_electron_masses": {"300 K": [1.6, 1.6, 1.4, 1.1], "600 K": [1.3, 1.3, 1.2, 1.0], "900 K": [1.2, 1.2, 1.1, 0.95]}, "highest_power_factor_over_relaxation_time_1e10_W_per_m_K2_s": {"300 K": 12, "600 K": 26, "900 K": 40}, "doping_at_that_power_factor_per_cm3": {"300 K": 9e+19, "600 K": 2e+20, "900 K": 3e+20}, "seebeck_coefficient_at_that_power_factor_microvolt_per_K": {"300 K": 165, "600 K": 163, "900 K": 164}, "gap_of_these_bands_eV": 0.89}, "structure": {"cell": {"a": 6.964, "c": 21.235}, "sites": [["Si", "6c", 0, 0, 0.0537], ["As", "6c", 0, 0, 0.3317], ["Te", "18f", 0.0026, 0.3488, 0.9127]], "relaxed_in": "r²SCAN+rVV10", "starting_structure": "a guess, made by putting other elements into another crystal's structure, and relaxing or resizing it with learned potentials"}, "ground_state": {"method": "r²SCAN+rVV10", "program": "dft", "energy_above_hull_meV_per_atom": 2, "magnetic_order": "none"}, "notes_on_the_results": {"notes": ["The bands are r²SCAN's, corrected by a fit to HSE06's own levels at 34 k-points. Near the edges the fit misses a point that is left out of it by about 3 meV, on average.", "The bands have a gap of 0.89 eV, against a gap of 0.68 eV in r²SCAN with spin–orbit coupling. HSE06 was made self-consistent on a thin k-mesh, which can widen a narrow gap by about 0.05 eV.", "Within 0.3 eV of their top, the valence bands have maxima at a point near k = (0.17, −0.08, 1.29) (one valley). Here k is in the reciprocal axes of the conventional cell. Valleys with a barrier of under 15 meV between them count as one.", "The undoped crystal's own electrons and holes change the coefficient by 10 μV/K or more up to 10¹⁸ per cm³ at 900 K, and the second set's often at heavier doping and lower temperature too. Those values hang on the gap, and on giving electrons and holes the same relaxation time.", "The undoped values hang on the gap, and the coefficient above all on the assumption that electrons and holes have the same relaxation time. At 600 K they hold only for a perfect crystal, since a real one's defects can outnumber so few carriers. At 300 K the gap is too wide for the sums to give them."]}, "run_times": {"this_property": ["r²SCAN single point, 2 runs (10 atoms): 8 s (50 k-points) and 16 s (162 k-points) on 4 vCPUs (AMD EPYC).", "r²SCAN single point with band energies, 2 runs (10 atoms, 98 k-points): 9 s (bands at 89 k-points) and 10 s (bands at 67 k-points) on 16 vCPUs (AMD EPYC).", "r²SCAN single point with band energies, 2 runs (10 atoms, 98 k-points): 13 s (bands at 19 k-points) and 18 s (bands at 45 k-points) on 4 vCPUs (AMD EPYC).", "r²SCAN+SOC single point with band energies, 9 runs (10 atoms, 81 k-points): from 11 s (bands at 9 k-points) to 39 s (bands at 89 k-points) on 16 vCPUs (AMD EPYC), summing to 3.4 min.", "Gaussian-process model of a hybrid's correction to the bands, 3 runs: 1 s each on 4 vCPUs (AMD EPYC), summing to 3 s.", "HSE06+SOC single point with band energies, 2 runs (10 atoms, 16 k-points, light settings): 2.2 min (bands at 12 k-points) and 3.5 min (bands at 18 k-points) on 16 vCPUs (AMD EPYC).", "BoltzTraP2, band interpolation and Boltzmann transport (10 atoms, 7 bands, 354 irreducible k-points): 22 s on 4 vCPUs (AMD EPYC).", "BoltzTraP2, band interpolation and search for valleys (10 atoms, 7 bands, 354 irreducible k-points): 13 s on 4 vCPUs (AMD EPYC).", "Together these used 2.6 vCPU-hours."]}}